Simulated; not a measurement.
{"formula": "Y2Pd3CuSn4", "space_group": "P-4m2", "property": "plasma frequency and Fermi velocity", "method": {"name": "r²SCAN", "program": "The DFT code and BoltzTraP2 26.3.1", "known_error": "In our tests on 28 metals, its plasma frequencies missed the measured ones by 13% in the median and were mostly too high, most of all in the magnets Fe and FeSn, at 1.7 and 2.6 times the measured."}, "notes": ["BoltzTraP2 interpolated the bands from 616 irreducible k-points. The sums over the Fermi surface are at 300 K, without spin–orbit coupling. The plasma frequency is Drude's, unscreened. All electrons are taken to have one mean free path λ, which isn't calculated. Correlations that make electrons heavier are left out."], "values": {"plasma_frequency_eV": 5.14, "rms_fermi_velocity_1e5_m_per_s": 7.43, "resistivity_times_mean_free_path_1e-16_ohm_m2": 14.2, "lowest_plasma_frequency_eV": 4.76, "highest_plasma_frequency_eV": 5.32, "resistivity_times_mean_free_path_along_best_axis_1e-16_ohm_m2": 13.1, "resistivity_times_mean_free_path_along_worst_axis_1e-16_ohm_m2": 17.2}, "structure": {"cell": {"a": 4.395, "c": 11.033}, "sites": [["Y", "2g", 0, 0.5, 0.2329], ["Pd", "1a", 0, 0, 0], ["Pd", "2g", 0, 0.5, 0.6382], ["Cu", "1b", 0.5, 0.5, 0], ["Sn", "1c", 0.5, 0.5, 0.5], ["Sn", "1d", 0, 0, 0.5], ["Sn", "2g", 0, 0.5, 0.8713]], "relaxed_in": "r²SCAN", "starting_structure": "a guess, made by putting other elements into a known structure and scaling its cell"}, "ground_state": {"method": "r²SCAN", "program": "dft", "energy_above_hull_meV_per_atom": 52, "magnetic_order": "none"}, "notes_on_the_results": {"notes": ["The plasma frequency is 5.32 eV in the ab plane and 4.76 along c, with a root mean square of 5.14. On their own k-mesh, these sums have 0.39 states per eV and atom at the Fermi level.", "The resistivity times λ is 13.1 × 10⁻¹⁶ Ω m² in the ab plane and 17.2 along c, with a harmonic mean of 14.2."]}, "run_times": {"this_property": ["r²SCAN single point with band energies (10 atoms, 200 k-points, bands at 50 k-points): 26 s on 4 vCPUs (AMD EPYC).", "r²SCAN single point with band energies, 6 runs (10 atoms, 200 k-points): from 15 s (bands at 105 k-points) to 46 s (bands at 616 k-points) on 16 vCPUs (AMD EPYC), summing to 3.0 min.", "BoltzTraP2, band interpolation and Boltzmann transport, 4 runs (10 atoms, 6 bands): from 7 s (105 irreducible k-points) to 12 s (616 irreducible k-points) on 4 vCPUs (AMD EPYC), summing to 37 s.", "Together these used 51 vCPU-minutes."]}}